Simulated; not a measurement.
{"formula": "Y5ZnSi2", "space_group": "I4/mcm", "property": "plasma frequency and Fermi velocity", "method": {"name": "r²SCAN", "program": "The DFT code and BoltzTraP2 26.3.1", "known_error": "In our tests on 28 metals, its plasma frequencies missed the measured ones by 13% in the median and were mostly too high, most of all in the magnets Fe and FeSn, at 1.7 and 2.6 times the measured."}, "notes": ["BoltzTraP2 interpolated the bands from 905 irreducible k-points. The sums over the Fermi surface are at 300 K, without spin–orbit coupling. The plasma frequency is Drude's, unscreened. All electrons are taken to have one mean free path λ, which isn't calculated. Correlations that make electrons heavier are left out."], "values": {"plasma_frequency_eV": 1.86, "rms_fermi_velocity_1e5_m_per_s": 2.16, "resistivity_times_mean_free_path_1e-16_ohm_m2": 32.8, "lowest_plasma_frequency_eV": 1.43, "highest_plasma_frequency_eV": 2.05, "resistivity_times_mean_free_path_along_best_axis_1e-16_ohm_m2": 27.6, "resistivity_times_mean_free_path_along_worst_axis_1e-16_ohm_m2": 52.4}, "structure": {"cell": {"a": 7.519, "c": 14.173}, "sites": [["Y", "4c", 0, 0, 0], ["Y", "16l", 0.1731, 0.6731, 0.1422], ["Zn", "4a", 0, 0, 0.25], ["Si", "8h", 0.3782, 0.8782, 0]], "relaxed_in": "r²SCAN", "starting_structure": "a guess, made by putting other elements into a known structure and scaling its cell"}, "ground_state": {"method": "r²SCAN", "program": "dft", "energy_above_hull_meV_per_atom": 44, "magnetic_order": "none"}, "notes_on_the_results": {"notes": ["The plasma frequency is 2.05 eV in the ab plane and 1.43 along c, with a root mean square of 1.86. On their own k-mesh, these sums have 0.72 states per eV and atom at the Fermi level.", "The resistivity times λ is 27.6 × 10⁻¹⁶ Ω m² in the ab plane and 52.4 along c, with a harmonic mean of 32.8."]}, "run_times": {"this_property": ["r²SCAN single point with band energies, 9 runs (16 atoms, 147 k-points): from 8 s (bands at 27 k-points) to 60 s (bands at 905 k-points) on 16 vCPUs (AMD EPYC), summing to 5.5 min.", "BoltzTraP2, band interpolation and Boltzmann transport, 5 runs (16 atoms, 12 bands): from 3 s (27 irreducible k-points) to 13 s (905 irreducible k-points) on 4 vCPUs, summing to 28 s.", "Together these used 89 vCPU-minutes."]}}